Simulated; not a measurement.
{"material": "P2/c YTaO₄(001) on I-42d CuBSe₂(101)", "family": "junctions of semiconductors and insulators", "design": {"substrate": "CuBSe2", "film": "YTaO4", "fit": 1}, "method": "One abrupt interface between two stoichiometric slabs in vacuum, at 0 K, with the film strained to the substrate. Indices are on the axes of each space group's standard setting. Each crystal was relaxed beforehand in r²SCAN+rVV10 in VASP. The learned potential PET-MAD ranked its faces and endings, and with D3 chose the arrangement, and but for magnetic metals and some other magnets set the film's thinning and inner displacements and each slab's far face, which DFT holds as they are. r²SCAN+rVV10 in our DFT code (PAW, 480 eV, dipole correction) relaxed up to 6 Å on each side of the interface, and the same atoms of each slab alone, for up to three pairs of endings. The values are those of the pair with the highest work of separation less the cost of its two cuts, which is the potential's less what the bare slabs gain in DFT. Band edges are those of the unstrained bulk crystals in HSE06, plus any spin–orbit shift from r²SCAN in VASP, lined up by the atoms' potentials in each slab's middle, and followed to the interface along any field there.", "check_against_measurements": {"summary": "The valence offsets were compared with published measurements on 103 pairs, whatever face was measured, and the conduction offsets on 40, many of them derived from measured gaps. They were 0.91 and 0.93 eV off (root mean square). Half of the valence offsets were within 0.38 eV, but 19 missed by over 1 eV, and the worst by 3.9 eV. Sorted afterwards, those with a face that is said to be made neutral by a partly filled plane, or with a warning of a field, did no better than predicting no change, and those with a gap of over 6 eV were about 1.2 eV off. The work and the dipole are unchecked. About a fifth of the library was added after this comparison: most of its magnets, ordered alloys and semimetals, every crystal of over 24 atoms, and those with Pr, Nd or a noble gas.", "properties": {"valence offset": {"bar": "missed, with a mean error in a change of 0.92 eV, against a bar of 0.35 and 1.76 for predicting no change", "least_change_taken_as_resolved": "0.95 eV"}, "conduction offset": {"bar": "missed, with a mean error in a change of 0.70 eV, against a bar of 0.35 and 1.42 for predicting no change", "least_change_taken_as_resolved": "0.95 eV"}}}, "known_limit": "Our DFT code often warns that a k-mesh, which is shifted off Γ, lacks the crystal's symmetry. For 107 bulk crystals with that warning, the HSE06 gaps were within 0.1 eV of VASP's. Its effect on the slabs is untested.", "warnings": ["Nothing tests how far the two crystals would react in time, or whether this interface could be grown. Other faces, endings or oxygen contents can give very different values."], "caution": "Some of these results are doubtful; see the notes after them.", "substrate": {"formula": "CuBSe2", "space_group": "I-42d", "lattice_lengths_A": [5.273, 5.273, 9.643], "face": "(101)", "cells_in_the_ending": 1, "outer_planes_before_relaxing": "Se, B at 0.4 Å, Se at 0.9 Å, B at 1.5 Å", "on_the_relaxed_bare_face": "each element's outermost atom lies at a depth of 0.0 Å for Se, 0.9 Å for B and 2.5 Å for Cu", "hse06_gap_eV": 2.34, "r2scan_rvv10_gap_without_spin_orbit_coupling_eV": 1.66, "spin_orbit_coupling_included": true, "bare_ionisation_energy_eV": 5.74, "bare_electron_affinity_eV": 3.4}, "film": {"formula": "YTaO4", "space_group": "P2/c", "lattice_lengths_A": [5.108, 5.432, 5.293], "face": "(001)", "cells_in_the_ending": 1, "outer_planes_before_relaxing": "O, O at 0.5 Å, YTa at 1.3 Å, O at 2.1 Å (the cut goes through a plane of O₂, and leaves it partly filled, with O)", "on_the_relaxed_bare_face": "each element's outermost atom lies at a depth of 0.0 Å for O, 1.1 Å for Ta and 1.1 Å for Y", "note": "The lattice lengths are the unstrained crystal's, and the bare levels the strained film's.", "hse06_gap_eV": 5.63, "r2scan_rvv10_gap_without_spin_orbit_coupling_eV": 4.56, "spin_orbit_coupling_included": true, "bare_ionisation_energy_eV": 8.76, "bare_electron_affinity_eV": 3.12}, "fit": "2 cells of YTaO₄(001) on 2 of CuBSe₂(101), with [100] along [010], in 58.0 Å² and 148 atoms; the film is strained by +3.2% and +1.2% in the plane and −1.4% along its normal", "values": {"valence_offset_eV": -3.91, "conduction_offset_eV": -0.62, "work_of_separation_J_per_m2": 0.81, "shortest_distance_across_A": 1.39, "interface_dipole_eV": -0.9, "alignment": "staggered (type II), with the lower conduction edge in YTaO₄ and the higher valence edge in CuBSe₂"}, "standard_errors": {}, "definitions": {"valence_offset_eV": "The film's valence edge less the substrate's.", "conduction_offset_eV": "The film's conduction edge less the substrate's.", "work_of_separation_J_per_m2": "The energy to part the interface into two relaxed slabs, with the film still strained.", "shortest_distance_across_A": "The shortest distance between an atom of the substrate and one of the film.", "interface_dipole_eV": "How far joining raises the film's levels against the substrate's, from where a common vacuum level puts them."}, "search": ["the learned potential PET-MAD, with D3's dispersion, relaxed 64 placings of 2 pairs of endings, and has a work of separation of 0.84 J/m² for this one", "CuBSe₂ ends, before relaxing and in one cell of its face, in Se, B at 0.4 Å, Se at 0.9 Å, B at 1.5 Å", "YTaO₄ ends, before relaxing and in one cell of its face, in O, O at 0.5 Å, YTa at 1.3 Å, O at 2.1 Å (the cut goes through a plane of O₂, and leaves it partly filled, with O)"], "other_endings": ["in the same DFT with CuBSe₂ ending in Cu, Se at 0.6 Å, Cu at 1.2 Å, Se at 1.9 Å, which ranks 0.07 J/m² behind: valence offset −3.51 eV, conduction offset −0.23 eV, dipole +0.00 eV and work of separation 0.73 J/m², with a bare ionisation energy of 5.24 eV for CuBSe₂ and O–Cu nearest across (its joined cell's furthest atom, of O, moved 2.03 Å; less sure, for a rearranged joined cell)"], "bonding": "shortest distance across 1.39 Å (O–B, the film's atom first); contacts within 1.17 times their covalent radii and 0.7 Å of both atoms' shortest: O–B 1.7 per nm² at 1.39 Å, Y–Se 5.2 per nm² at 2.95–3.51 Å", "structure": {"cell_A": [[5.273, 0.0, 0.0], [0.0, 10.991, 0.0], [0.0, 0.0, 50.4]], "symbols": "Cu Se Cu Se B Se B Se Cu Se Cu Se B Se B Se Cu Se Cu Se B Se B Se Cu Se Cu Se B Se B Se Cu Se Cu Se B Se B Se Cu Se Cu Se B Se B Se Cu Se Cu Se B Se B Se Cu Se Cu Se B Se B Se O O Y Ta O O O O Y Ta O O O O Y Ta O O O O Y Ta O O O O Y Ta O O O O Y Ta O O O O Y Ta O O O O Y Ta O O O O Y Ta O O O O Y Ta O O O O Y Ta O O O O Y Ta O O O O Y Ta O O O O Y Ta O O", "substrate_atoms": 64, "positions_from_the_learned_potential_A": [[0.08, 1.52, 7.22], [1.96, 2.66, 6.95], [0.25, 3.92, 8.0], [3.88, 0.51, 8.55], [2.58, 2.16, 8.85], [3.71, 3.82, 9.48], [0.0, 0.02, 10.05], [1.3, 1.6, 10.41], [5.27, 3.41, 11.2], [1.56, 5.09, 11.78], [2.64, 1.29, 12.35], [3.96, 3.09, 13.14], [2.64, 4.67, 13.51], [1.08, 0.86, 14.09], [5.27, 2.55, 14.67], [1.32, 4.12, 15.03], [2.64, 0.44, 15.82], [4.2, 2.13, 16.4], [2.64, 3.82, 16.98], [1.32, 0.13, 17.77], [5.27, 1.7, 18.14], [1.08, 3.39, 18.71], [5.27, 5.08, 19.27], [3.97, 1.14, 19.69], [2.6, 2.91, 20.49], [4.21, 4.6, 20.96], [5.15, 0.88, 21.83], [1.34, 2.68, 22.46], [0.06, 4.3, 22.67], [3.67, 0.45, 23.64], [2.68, 2.4, 24.1], [4.05, 3.98, 24.21], [2.72, 7.02, 7.22], [4.6, 8.15, 6.95], [2.89, 9.42, 8.0], [1.24, 6.01, 8.55], [5.21, 7.65, 8.85], [1.07, 9.32, 9.48], [2.64, 5.52, 10.05], [3.94, 7.09, 10.41], [2.63, 8.91, 11.2], [4.2, 10.58, 11.78], [5.27, 6.78, 12.35], [1.32, 8.59, 13.14], [5.27, 10.16, 13.51], [3.71, 6.36, 14.09], [2.64, 8.05, 14.67], [3.96, 9.62, 15.03], [5.27, 5.93, 15.82], [1.56, 7.62, 16.4], [5.27, 9.31, 16.98], [3.96, 5.62, 17.77], [2.64, 7.2, 18.14], [3.71, 8.89, 18.71], [2.63, 10.59, 19.31], [1.27, 6.68, 19.6], [5.26, 8.46, 20.59], [1.53, 10.26, 21.03], [2.64, 6.22, 21.43], [3.7, 8.1, 22.33], [2.56, 9.9, 22.82], [1.1, 5.98, 23.19], [0.21, 7.73, 22.96], [1.06, 9.16, 24.0], [5.06, 3.0, 43.45], [1.82, 0.62, 43.22], [3.35, 4.5, 42.31], [0.68, 1.82, 42.38], [4.6, 0.68, 41.66], [2.02, 2.8, 41.29], [4.79, 3.33, 40.87], [2.13, 5.35, 40.56], [3.57, 1.6, 39.79], [0.91, 4.13, 39.77], [5.01, 5.36, 38.98], [2.28, 3.38, 38.54], [5.16, 2.7, 38.41], [2.47, 0.78, 37.96], [3.87, 4.49, 37.18], [1.24, 1.96, 37.18], [0.01, 0.78, 36.4], [2.58, 2.66, 35.88], [0.21, 3.41, 35.89], [2.78, 5.29, 35.37], [4.18, 1.58, 34.59], [1.55, 4.12, 34.59], [0.31, 5.29, 33.81], [2.89, 3.41, 33.29], [0.52, 2.66, 33.29], [3.09, 0.78, 32.77], [4.5, 4.49, 31.99], [1.86, 1.96, 32.0], [0.63, 0.78, 31.21], [3.21, 2.69, 30.72], [0.83, 3.36, 30.62], [3.4, 5.31, 30.17], [4.74, 1.59, 29.38], [2.23, 4.09, 29.39], [1.01, 5.35, 28.66], [3.42, 3.27, 28.12], [0.88, 2.7, 27.9], [3.7, 0.6, 27.42], [5.13, 4.55, 26.92], [2.02, 1.38, 26.98], [1.12, 0.15, 26.03], [2.19, 2.45, 25.4], [5.06, 8.5, 43.45], [1.82, 6.12, 43.22], [3.35, 9.99, 42.31], [0.68, 7.31, 42.38], [4.6, 6.18, 41.66], [2.02, 8.29, 41.29], [4.79, 8.82, 40.87], [2.13, 10.85, 40.56], [3.57, 7.1, 39.79], [0.91, 9.63, 39.77], [5.01, 10.85, 38.98], [2.28, 8.88, 38.54], [5.16, 8.2, 38.41], [2.47, 6.28, 37.96], [3.87, 9.99, 37.18], [1.24, 7.45, 37.18], [0.01, 6.28, 36.4], [2.58, 8.16, 35.88], [0.21, 8.91, 35.89], [2.78, 10.79, 35.37], [4.18, 7.08, 34.59], [1.55, 9.61, 34.59], [0.31, 10.78, 33.81], [2.89, 8.91, 33.29], [0.52, 8.16, 33.29], [3.09, 6.28, 32.77], [4.5, 9.99, 31.99], [1.86, 7.45, 32.0], [0.63, 6.28, 31.21], [3.18, 8.2, 30.74], [0.79, 8.91, 30.59], [3.41, 10.81, 30.15], [4.8, 7.1, 29.42], [2.16, 9.63, 29.38], [1.16, 0.07, 28.58], [3.5, 8.76, 28.27], [1.03, 8.35, 27.89], [3.77, 6.15, 27.59], [4.8, 9.76, 26.65], [2.43, 7.29, 26.88], [1.29, 6.08, 26.11], [3.43, 8.27, 25.7]], "relaxed_positions_A": [[0.08, 1.52, 7.22], [1.96, 2.66, 6.95], [0.25, 3.92, 8.0], [3.88, 0.51, 8.55], [2.58, 2.16, 8.85], [3.71, 3.82, 9.48], [0.0, 0.02, 10.05], [1.3, 1.6, 10.41], [5.27, 3.41, 11.2], [1.56, 5.09, 11.78], [2.64, 1.29, 12.35], [3.96, 3.09, 13.14], [2.64, 4.67, 13.51], [1.08, 0.86, 14.09], [5.27, 2.55, 14.67], [1.32, 4.12, 15.03], [2.64, 0.44, 15.82], [4.2, 2.13, 16.4], [2.64, 3.82, 16.98], [1.32, 0.13, 17.77], [5.27, 1.7, 18.14], [1.08, 3.39, 18.71], [5.26, 5.07, 19.26], [3.96, 1.14, 19.7], [2.6, 2.92, 20.48], [4.19, 4.6, 20.95], [5.12, 0.87, 21.82], [1.32, 2.66, 22.44], [0.04, 4.28, 22.65], [3.64, 0.43, 23.65], [2.62, 2.39, 24.08], [4.03, 3.94, 24.19], [2.72, 7.02, 7.22], [4.6, 8.15, 6.95], [2.89, 9.42, 8.0], [1.24, 6.01, 8.55], [5.21, 7.65, 8.85], [1.07, 9.32, 9.48], [2.64, 5.52, 10.05], [3.94, 7.09, 10.41], [2.63, 8.91, 11.2], [4.2, 10.58, 11.78], [5.27, 6.78, 12.35], [1.32, 8.59, 13.14], [5.27, 10.16, 13.51], [3.71, 6.36, 14.09], [2.64, 8.05, 14.67], [3.96, 9.62, 15.03], [5.27, 5.93, 15.82], [1.56, 7.62, 16.4], [5.27, 9.31, 16.98], [3.96, 5.62, 17.77], [2.64, 7.2, 18.14], [3.71, 8.89, 18.71], [2.62, 10.59, 19.31], [1.27, 6.68, 19.61], [5.23, 8.44, 20.62], [1.51, 10.25, 21.04], [2.62, 6.22, 21.45], [3.67, 8.11, 22.34], [2.55, 9.89, 22.81], [1.07, 5.95, 23.2], [0.19, 7.7, 22.93], [1.05, 9.11, 24.01], [5.07, 3.02, 43.41], [1.83, 0.64, 43.17], [3.36, 4.51, 42.27], [0.69, 1.83, 42.34], [4.61, 0.7, 41.61], [2.03, 2.81, 41.25], [4.8, 3.35, 40.82], [2.14, 5.37, 40.52], [3.58, 1.62, 39.75], [0.92, 4.15, 39.73], [5.02, 5.38, 38.94], [2.28, 3.4, 38.49], [5.17, 2.72, 38.36], [2.48, 0.8, 37.91], [3.88, 4.51, 37.13], [1.24, 1.98, 37.13], [0.01, 0.8, 36.35], [2.59, 2.68, 35.83], [0.22, 3.43, 35.84], [2.79, 5.31, 35.32], [4.19, 1.6, 34.54], [1.56, 4.14, 34.54], [0.32, 5.31, 33.76], [2.9, 3.43, 33.24], [0.53, 2.68, 33.25], [3.1, 0.8, 32.73], [4.5, 4.51, 31.95], [1.87, 1.98, 31.95], [0.64, 0.8, 31.17], [3.23, 2.69, 30.68], [0.85, 3.39, 30.62], [3.41, 5.32, 30.15], [4.76, 1.6, 29.33], [2.25, 4.1, 29.35], [1.02, 5.35, 28.64], [3.47, 3.29, 28.1], [0.93, 2.7, 27.91], [3.74, 0.63, 27.39], [5.17, 4.54, 26.85], [2.05, 1.38, 26.95], [1.19, 0.1, 26.02], [2.13, 2.47, 25.38], [5.07, 8.51, 43.41], [1.83, 6.14, 43.17], [3.36, 10.01, 42.27], [0.69, 7.33, 42.34], [4.61, 6.19, 41.61], [2.03, 8.31, 41.25], [4.8, 8.84, 40.82], [2.14, 10.87, 40.52], [3.58, 7.12, 39.75], [0.92, 9.65, 39.73], [5.02, 10.87, 38.94], [2.28, 8.89, 38.49], [5.17, 8.22, 38.36], [2.48, 6.3, 37.91], [3.88, 10.01, 37.13], [1.24, 7.47, 37.13], [0.01, 6.3, 36.35], [2.59, 8.18, 35.83], [0.22, 8.93, 35.84], [2.79, 10.81, 35.32], [4.19, 7.1, 34.54], [1.56, 9.63, 34.54], [0.32, 10.8, 33.76], [2.9, 8.93, 33.24], [0.53, 8.17, 33.25], [3.1, 6.3, 32.73], [4.5, 10.01, 31.95], [1.87, 7.47, 31.95], [0.64, 6.3, 31.17], [3.2, 8.2, 30.69], [0.81, 8.93, 30.57], [3.43, 10.8, 30.11], [4.82, 7.11, 29.35], [2.18, 9.63, 29.33], [1.2, 0.09, 28.57], [3.53, 8.77, 28.21], [1.07, 8.35, 27.87], [3.79, 6.15, 27.57], [4.8, 9.78, 26.53], [2.47, 7.31, 26.83], [1.32, 6.09, 26.1], [3.49, 8.24, 25.64]], "largest_force_eV_per_A": 0.064}, "notes_on_the_results": {"warnings": ["In the slab of YTaO₄, the elements' potentials have shifted from the bulk's by amounts that differ by 0.29 eV, and their mean places its edges.", "YTaO₄'s bare levels, and so the dipole, are those of its partly filled plane, and may be far from a real surface's. So may the line-up, where the crystals hardly bond.", "The joined cell has rearranged, moving an atom of O in YTaO₄ by 1.7 Å, and another search could end elsewhere."]}, "run_times": ["structure search with the learned potential PET-MAD and D3 (148 atoms): 291 s on 16 vCPUs (Intel Xeon).", "r²SCAN+rVV10 potentials and edges of a bulk crystal in our DFT code, 2 runs (8 to 12 atoms): 4 to 9 s each on 16 vCPUs (AMD EPYC).", "HSE06 band edges of a bulk crystal in our DFT code, 2 runs (8 to 12 atoms): 12 to 15 s each on 16 vCPUs (AMD EPYC).", "r²SCAN+rVV10 relaxation of a slab in our DFT code, 5 runs (64 to 148 atoms): 94 to 1,312 s each on 16 vCPUs (Intel Xeon).", "r²SCAN+rVV10 single point of a slab in our DFT code, 5 runs (64 to 148 atoms): 37 to 366 s each on 16 vCPUs (Intel Xeon)."]}